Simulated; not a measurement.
{"series": "Ordered monolayers: R = octyl; diamond(111), with one H on each top C atom; 3.65 molecules per nm²", "what_changes": "the head", "about": "These values are gathered from the members' own records, and the series may have further members that aren't given here. A pair of members is compared in the methods that have both. The methods disagree on it if two put it in opposite orders, each by more than any stated margin, and it's otherwise too close to tell if one is within that margin. Signs are counted likewise. A percentage is null where the mean size is within the margin. Agreement between methods doesn't show that they're right.", "quantities": [{"quantity": "the energy of the equation, per molecule, in eV", "methods_and_checks": ["Plane-wave PAW DFT in VASP 6.6.1, at 0 K with no vibrations. rev-vdW-DF2 relaxed the structures, and r²SCAN+rVV10, optB88-vdW and BEEF-vdW are single points on those. These calculations missed our marks against measured monolayers, as their changes of work function are off by 69 to 87%, mostly too negative, and their energies are unchecked. A second, harder search of 55 random layers found a packing over 0.1 eV lower for 3 of them, by up to 0.3 eV (16%). It moved their changes of work function, which depend strongly on the packing, by about 0.14 eV (12%) on average, and by up to 1.6 eV."], "members": [{"member": "C–H* + R–CH=CH₂ → C–CH₂CH₂R*", "rev-vdW-DF2": -0.87, "r²SCAN+rVV10": -0.94, "optB88-vdW": -1.12, "BEEF-vdW": -0.4}, {"member": "C–H* + R–C≡CH → C–CH=CHR*", "rev-vdW-DF2": -1.83, "r²SCAN+rVV10": -1.89, "optB88-vdW": -2.05, "BEEF-vdW": -1.43}], "agreement": {"margin": 0.1, "all methods": {"on_each_member's_sign": {"agree": 2, "disagree": 0}, "on_each_pair's_order": {"agree": 1, "disagree": 0}}, "r²SCAN+rVV10 against rev-vdW-DF2": {"on_each_member's_sign": {"agree": 2, "disagree": 0}, "on_each_pair's_order": {"agree": 1, "disagree": 0}, "mean_difference": -0.065, "mean_absolute_difference_as_percent_of_the_mean_size": 4.8, "mean_absolute_difference_in_changes_between_members_as_percent_of_their_mean_size": 1.0}, "optB88-vdW against rev-vdW-DF2": {"on_each_member's_sign": {"agree": 2, "disagree": 0}, "on_each_pair's_order": {"agree": 1, "disagree": 0}, "mean_difference": -0.235, "mean_absolute_difference_as_percent_of_the_mean_size": 17.4, "mean_absolute_difference_in_changes_between_members_as_percent_of_their_mean_size": 3.1}, "BEEF-vdW against rev-vdW-DF2": {"on_each_member's_sign": {"agree": 2, "disagree": 0}, "on_each_pair's_order": {"agree": 1, "disagree": 0}, "mean_difference": 0.435, "mean_absolute_difference_as_percent_of_the_mean_size": 32.2, "mean_absolute_difference_in_changes_between_members_as_percent_of_their_mean_size": 7.3}}}, {"quantity": "the change of work function, in eV", "methods_and_checks": ["Plane-wave PAW DFT in VASP 6.6.1, at 0 K with no vibrations. rev-vdW-DF2 relaxed the structures, and r²SCAN+rVV10, optB88-vdW and BEEF-vdW are single points on those. These calculations missed our marks against measured monolayers, as their changes of work function are off by 69 to 87%, mostly too negative, and their energies are unchecked. A second, harder search of 55 random layers found a packing over 0.1 eV lower for 3 of them, by up to 0.3 eV (16%). It moved their changes of work function, which depend strongly on the packing, by about 0.14 eV (12%) on average, and by up to 1.6 eV."], "members": [{"member": "C–H* + R–CH=CH₂ → C–CH₂CH₂R*", "rev-vdW-DF2": -0.4, "r²SCAN+rVV10": -0.35, "optB88-vdW": -0.38, "BEEF-vdW": -0.38}, {"member": "C–H* + R–C≡CH → C–CH=CHR*", "rev-vdW-DF2": -0.44, "r²SCAN+rVV10": -0.4, "optB88-vdW": -0.42, "BEEF-vdW": -0.42}], "agreement": {"margin": 0.3, "all methods": {"on_each_member's_sign": {"agree": 2, "disagree": 0}, "on_each_pair's_order": {"agree": 0, "disagree": 0, "too_close_to_tell": 1}}, "r²SCAN+rVV10 against rev-vdW-DF2": {"on_each_member's_sign": {"agree": 2, "disagree": 0}, "on_each_pair's_order": {"agree": 0, "disagree": 0, "too_close_to_tell": 1}, "mean_difference": 0.045, "mean_absolute_difference_as_percent_of_the_mean_size": 10.7, "mean_absolute_difference_in_changes_between_members_as_percent_of_their_mean_size": null}, "optB88-vdW against rev-vdW-DF2": {"on_each_member's_sign": {"agree": 2, "disagree": 0}, "on_each_pair's_order": {"agree": 0, "disagree": 0, "too_close_to_tell": 1}, "mean_difference": 0.02, "mean_absolute_difference_as_percent_of_the_mean_size": 4.8, "mean_absolute_difference_in_changes_between_members_as_percent_of_their_mean_size": null}, "BEEF-vdW against rev-vdW-DF2": {"on_each_member's_sign": {"agree": 2, "disagree": 0}, "on_each_pair's_order": {"agree": 0, "disagree": 0, "too_close_to_tell": 1}, "mean_difference": 0.02, "mean_absolute_difference_as_percent_of_the_mean_size": 4.8, "mean_absolute_difference_in_changes_between_members_as_percent_of_their_mean_size": null}}}]}